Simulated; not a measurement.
{"formula": "Ni5B16", "space_group": "Pmma", "property": "Bader charges", "method": {"name": "r²SCAN, with Bader's analysis of the density", "program": "our DFT code", "known_error": "In our tests on over 100 crystals, our DFT code's and VASP's mean charges of an element differed by 0.01 e in the median, and by about 0.3 e at most, in perchlorates, where our DFT code's match a calculation with all the electrons."}, "notes": ["Sites are numbered by element in the order of the structure's list, and are given only where an element's atoms differ by 0.05 e or more.", "A Bader charge is not an oxidation state: in a salt it's usually smaller, and in an alloy it also counts how the atoms share the space.", "Our own script averages the atoms' charges, and gives any maximum of the density on a bond between two like atoms of a non-metal or metalloid to those atoms.", "Electrons between the atoms, as in an electride, count as an atom's unless the density has a maximum there."], "values": {"mean_charges_e": {"Ni": 0.35, "B": -0.11}, "charges_of_unlike_sites_e": {"Ni1": 0.31, "Ni2": 0.38, "Ni3": 0.33, "B1": -0.45, "B2": 0.08, "B3": 0.03, "B4": -0.18, "B5": -0.18, "B6": -0.01, "B7": -0.22, "B8": -0.01, "B9": -0.1}, "mean_basin_volumes_Å3": {"Ni": 8.8, "B": 6.9}}, "structure": {"cell": {"a": 19.187, "b": 2.922, "c": 5.493}, "sites": [["Ni", "2a", 0, 0, 0], ["Ni", "4i", 0.1508, 0, 0.4206], ["Ni", "4j", 0.1856, 0.5, 0.0432], ["B", "2e", 0.25, 0, 0.2172], ["B", "2f", 0.25, 0.5, 0.3806], ["B", "4i", 0.0669, 0, 0.6943], ["B", "4i", 0.1047, 0, 0.0163], ["B", "4i", 0.1614, 0, 0.7801], ["B", "4j", 0.0086, 0.5, 0.7034], ["B", "4j", 0.069, 0.5, 0.4941], ["B", "4j", 0.0782, 0.5, 0.1814], ["B", "4j", 0.2037, 0.5, 0.6664]], "relaxed_in": "r²SCAN", "starting_structure": "a guess, made by putting other elements into another crystal's structure, and relaxing or resizing it with learned potentials"}, "ground_state": {"method": "r²SCAN", "program": "our DFT code", "energy_above_hull_meV_per_atom": 77, "magnetic_order": "none"}, "run_times": {"this_property": ["Our DFT code, r²SCAN single point with Bader charges (42 atoms, 280 k-points): 91 s on 16 vCPUs (AMD EPYC)."]}}